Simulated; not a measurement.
{"reaction": "MoO2Br2 + N2H4 → MoO2(NH2NH)Br + HBr", "what": "Protolysis in the gas: the NH2NH of N2H4 takes the place of Br on Mo, and that leaves with its H.", "about": "One reaction of two uncharged molecules in the gas. The first is a precursor for atomic layer or chemical vapour deposition, a fragment of one or the product of its earlier exchanges, and the other a co-reactant, etchant, by-product or radical that it may meet. Such reactions run where doses overlap, and are only analogues of those on a surface. The reaction was listed by rule, so the same pair may react faster in another way, and its molecules may never have been made. Each is taken as a monomer, though some, such as BH3 and many of Al's, dimerise. Formulas show which atoms are joined, and no multiple bonds.", "method": {"program": "PySCF 2.15.1, in Gaussian basis sets with density fitting. Elements beyond Kr have scalar-relativistic core potentials, and lighter ones no relativity.", "search": "The learned potential OrbMol-v2 searched each molecule's shapes, conformers and spins. It sought the path from random guesses with the bonds half made, and by drawing the free molecules together, and followed each saddle down on both sides. Isomers of one complex are taken to interconvert freely.", "structures": "The lowest few forms of each molecule and the lowest path's saddles were relaxed in ωB97X-D3(BJ), in def2-TZVP with def2-SVP on C and H. So were that path's intermediates, and the reactants' complex and the deepest one where the potential binds them by over 34 kJ/mol, in one whole spin. That functional also gave the harmonic vibrations (by finite differences), the dipoles, the Mayer bond orders and the Hirshfeld charges, whose free atoms are spherical, spin-restricted Hartree–Fock ones.", "energies": "Single points on those structures in def2-TZVPD, with no counterpoise correction. ωB97M-V is the main method, and each molecule has the spin that is lowest in it. Open shells are unrestricted, and so is a singlet saddle, pair's complex or molecule with a partly filled d shell, where ωB97X-D3(BJ) finds that lower. Those states were tested for stability only in that functional, from which the others start. The d⁰ molecules of Cr, Ru and Os were tested too, unless a doubt says otherwise, but are taken as open shells only where all four functionals prefer that by 8 kJ/mol or more, since exact exchange favours it. Other singlet molecules are restricted and untested. r²SCAN has no exact exchange, and usually puts barriers too low. Spin–orbit coupling is left out, but for the levels of free O, OH and halogen atoms, which are from separate first-order PBE0 runs in our DFT code.", "CCSD(T)": "On restricted Hartree–Fock orbitals with a frozen core, in def2-TZVPP, plus MP2's change on going to def2-QZVPP. It isn't extrapolated to a complete basis. Transition metals' outer s and p shells, and the d shells of Ga to Br and In to I, are correlated in these valence bases with no counterpoise correction, which overbinds their saddles and complexes (by up to 26 kJ/mol, or 39%, in a few tests in MP2).", "thermal_terms": "Ideal gases at 1 bar, of rigid rotors with unscaled harmonic vibrations, each in one conformer. The entropy of modes under about 100 cm⁻¹ is damped by Grimme's formula. All the methods share these terms.", "rates": "Transition-state theory from the free reactants over each saddle, with Eckart's tunnelling. That is in series with their meeting, as hard spheres 5 Å across, and with the products' parting, by detailed balance with such a meeting (or for a single product, with its falling apart at kT/h). They're forward rates, in the limit of high pressure, with any complex in a steady state. An error of 10 kJ/mol changes one eightfold at 300 °C. The shared entropies' error can be tenfold too, and isn't in the spread."}, "known_errors": ["Against measurements on small molecules, ωB97M-V missed three of our five marks. Its reaction enthalpies are off by 7 kJ/mol on average (8%) in 27 cases with no transition metal, which passed, and by 20 (24%) in 14 with one, which missed. Its 16 rates of abstraction are off threefold on average, which passed. Its 12 other rates are off twentyfold, and their changes between like cases by 106%, which missed. The worst are its only two of transition metals: Ti(NMe2)4 with NH3 is ten million times too slow, for no known reason, and Fe(CO)4 with H2, which changes spin, 20,000 times too fast. Its 20 activation energies are off by 7 kJ/mol (42%), which missed. In that order CCSD(T), which lacks that Ti case, is off by 6%, 16%, elevenfold, eightfold and 21%. Four more cases have no calculated rate. Nearly all the rates are of silanes and germanes, and none is of Mo, W, Ru, Rh or Ir, nor of an exchange between centres, a silylation, an addition to an oxo or a transfer of O.", "In 47 random cases with a rate, most of them small, a separate search from other random starts gave one over ten times higher in 1 (2%), by 300,000 times, and over ten times lower in 2.", "DFT refines only the potential's lowest saddle for a stage, unless that fails. "], "molecules": {"MoO2Br2": {"spin": "singlet", "reacting_bonds": ["Mo–Br 2.38 Å, order 1.03"], "charges_e": ["Mo +0.83"], "dipole_D": 1.25, "symmetry_number": 2}, "N2H4": {"spin": "singlet", "reacting_bonds": ["H–N 1.02 Å, order 0.99"], "dipole_D": 2.04, "symmetry_number": 2}, "MoO2(NH2NH)Br": {"spin": "singlet", "reacting_bonds": ["Mo–N 1.94 Å, order 0.90; summed over that group's 2 donor atoms, 1.23"], "charges_e": ["Mo +0.84"], "dipole_D": 6.14, "symmetry_number": 1}, "HBr": {"spin": "singlet", "reacting_bonds": ["H–Br 1.42 Å, order 0.99"], "dipole_D": 0.95, "symmetry_number": 1}}, "reaction_enthalpy_at_298_K_kJ_mol": {"ωB97M-V": 14.0, "PW6B95-D3(BJ)": 20.1, "PBE0-D3(BJ)": 19.2, "r²SCAN-D4": 17.4, "CCSD(T)": 19.9, "range": "6.1 kJ/mol, 34% of their mean size", "signs": "agree"}, "of_which_zero_point_kJ_mol": -12.5, "reaction_entropy_at_298_K_J_mol_K": -13.7, "ωB97M-V_reaction_free_energy_at_1_bar_kJ_mol": {"100 °C": 19.1, "200 °C": 20.3, "300 °C": 21.2, "400 °C": 21.9}, "paths": [{"whole_spin": "singlet", "tries": 224, "path": "The lowest found. A lower one may exist.", "stages": [{"saddle_between": "the reactants' complex and an intermediate that of the reacting bonds has only the old H–N and the new Mo–N, by descents in DFT", "imaginary_mode_cm-1": "29i", "enthalpy_over_the_free_reactants_at_298_K_kJ_mol": {"ωB97M-V": 3.2, "PW6B95-D3(BJ)": 9.5, "PBE0-D3(BJ)": -4.3, "r²SCAN-D4": -4.8, "CCSD(T)": 6.7, "range": "14.3 kJ/mol, of values near zero", "signs": "differ"}, "of_which_zero_point_kJ_mol": 2.4, "entropy_at_298_K_J_mol_K": -182.2, "parting": ["Mo–Br 3.89 Å, order 0.06", "H–N 1.08 Å, order 0.77"], "forming": ["Mo–N 2.11 Å, order 0.58; summed over that group's 2 donor atoms, 1.10", "H–Br 2.07 Å, order 0.29"], "other_bonds_between_the_two": ["Br–H 2.13 Å, order 0.25"], "charge_on_the_first_reactants_atoms_e": -0.38, "structure_Å": "Mo 0.00 0.00 0.00; Br 2.30 -0.46 -0.57; Br -1.37 0.91 -3.52; O -0.27 -0.70 1.48; O -0.14 1.65 0.12; N -1.77 -0.56 -0.99; H -2.09 0.13 -1.75; H -2.49 -1.16 -0.59; N -0.69 -1.26 -1.61; H -0.63 -0.85 -2.58; H -0.76 -2.27 -1.56"}, {"saddle_between": "an intermediate that of the reacting bonds has only the old H–N and the new Mo–N and the products' complex, by descents in DFT", "imaginary_mode_cm-1": "562i", "enthalpy_over_the_free_reactants_at_298_K_kJ_mol": {"ωB97M-V": -0.2, "PW6B95-D3(BJ)": 5.0, "PBE0-D3(BJ)": -11.8, "r²SCAN-D4": -14.3, "CCSD(T)": 2.6, "range": "19.3 kJ/mol, of values near zero", "signs": "differ"}, "of_which_zero_point_kJ_mol": -8.9, "entropy_at_298_K_J_mol_K": -168.3, "parting": ["Mo–Br 4.24 Å, order 0.03", "H–N 1.33 Å, order 0.34"], "forming": ["Mo–N 2.06 Å, order 0.68; summed over that group's 2 donor atoms, 1.20", "H–Br 1.65 Å, order 0.66"], "charge_on_the_first_reactants_atoms_e": -0.31, "structure_Å": "Mo 0.00 0.00 0.00; Br 2.39 -0.45 -0.11; Br -2.19 -3.42 1.24; O -0.33 0.34 1.59; O -0.24 1.35 -0.96; N -1.55 -1.22 -0.58; H -2.12 -1.02 -1.40; H -2.09 -2.05 0.31; N -0.37 -1.94 -0.88; H -0.18 -2.11 -1.86; H -0.36 -2.81 -0.32"}], "lowest_complexes_found": [{"what": "the reactants' complex", "enthalpy_over_the_free_reactants_at_298_K_kJ_mol": {"ωB97M-V": -80.5, "PW6B95-D3(BJ)": -76.5, "PBE0-D3(BJ)": -81.5, "r²SCAN-D4": -84.5, "range": "8.0 kJ/mol, 10% of their mean size", "signs": "agree"}, "entropy_at_298_K_J_mol_K": -166.6, "parting": ["Mo–Br 2.49 Å, order 0.92", "H–N 1.02 Å, order 0.95"], "forming": ["Mo–N 2.26 Å, order 0.49; summed over that group's 2 donor atoms, 0.53", "H–Br 2.88 Å, order 0.00"], "charge_on_the_first_reactants_atoms_e": -0.28}, {"what": "an intermediate that of the reacting bonds has only the old H–N and the new Mo–N", "enthalpy_over_the_free_reactants_at_298_K_kJ_mol": {"ωB97M-V": 3.9, "PW6B95-D3(BJ)": 10.1, "PBE0-D3(BJ)": -5.3, "r²SCAN-D4": -6.0, "range": "16.1 kJ/mol, of values near zero", "signs": "differ"}, "entropy_at_298_K_J_mol_K": -163.5, "parting": ["Mo–Br 4.13 Å, order 0.04", "H–N 1.08 Å, order 0.76"], "forming": ["Mo–N 2.10 Å, order 0.59; summed over that group's 2 donor atoms, 1.14", "H–Br 2.06 Å, order 0.31"], "other_bonds_between_the_two": ["Br–H 2.10 Å, order 0.28"], "charge_on_the_first_reactants_atoms_e": -0.38}]}], "rates": {"°C": [100, 200, 300, 400], "log10_rate_constant_cm3_per_molecule_and_s": {"ωB97M-V": [-16.4, -16.2, -16.0, -15.8], "PW6B95-D3(BJ)": [-17.3, -16.9, -16.6, -16.3], "PBE0-D3(BJ)": [-15.4, -15.3, -15.3, -15.2], "r²SCAN-D4": [-15.3, -15.3, -15.2, -15.2], "CCSD(T)": [-16.9, -16.6, -16.3, -16.1], "range": [2.0, 1.6, 1.4, 1.1]}, "ωB97M-V_log10_chance_per_collision": [-7.0, -6.8, -6.7, -6.6], "ωB97M-V_limited_at_300_°C_by": "a saddle", "ωB97M-V_tunnelling_factor_at_the_highest_saddle": [1.0, 1.0, 1.0, 1.0]}, "run_times": ["search over shapes, conformers and spins, with the learned potential OrbMol-v2, 4 runs (2 to 9 atoms): 14 to 29 s each on 4 vCPUs (AMD EPYC).", "ωB97X-D3(BJ) relaxations and vibrations, and single points in four functionals, in PySCF, 2 runs (5 to 9 atoms): 280 to 1,010 s each on 8 vCPUs (AMD EPYC, Intel Xeon).", "ωB97X-D3(BJ) relaxations and vibrations, and single points in four functionals, in PySCF, 2 runs (2 to 6 atoms): 10 to 35 s each on 4 vCPUs (AMD EPYC).", "search for a reaction's path, with the learned potential OrbMol-v2, 2 runs (11 atoms): 233 to 263 s each on 16 vCPUs (AMD EPYC, Intel Xeon).", "ωB97X-D3(BJ) saddle search and vibrations, and single points in four functionals, in PySCF, 2 runs (11 atoms): 2,326 to 2,713 s each on 8 vCPUs (AMD EPYC, Intel Xeon).", "ωB97X-D3(BJ) relaxation of a complex, its vibrations, and single points in four functionals, in PySCF, 2 runs (11 atoms): 1,079 to 1,225 s each on 8 vCPUs (AMD EPYC, Intel Xeon).", "CCSD(T) in a triple-zeta basis, and MP2 in that and a quadruple-zeta one, in PySCF, 2 runs (11 atoms): 1,919 to 2,293 s each on 32 vCPUs (Intel Xeon).", "CCSD(T) in a triple-zeta basis, and MP2 in that and a quadruple-zeta one, in PySCF (5 atoms): 796 s on 8 vCPUs (AMD EPYC).", "CCSD(T) in a triple-zeta basis, and MP2 in that and a quadruple-zeta one, in PySCF, 2 runs (2 to 6 atoms): 6 to 22 s each on 4 vCPUs (AMD EPYC).", "CCSD(T) in a triple-zeta basis, and MP2 in that and a quadruple-zeta one, in PySCF (9 atoms): 876 s on 16 vCPUs (Intel Xeon)."]}